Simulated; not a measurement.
{"formula": "TlLaSiS4", "space_group": "P2_1", "property": "orbital make-up of the electronic states", "method": {"name": "r²SCAN+rVV10, with Löwdin's projections of the states", "program": "our DFT code", "known_error": "In our tests on 61 crystals, our DFT code and VASP agreed within 0.05 eV on a centre and 1 point on a share nine times in ten, but another choice of orbitals often changes a share by 10 to 60% of itself, and typically moves a centre by 0.1 eV, or by 0.3 for an early metal's d and 0.7 for a metal's p."}, "notes": ["Our DFT code projects the states on free atoms' orbitals, made orthogonal by Löwdin's method, and our own script averages over energy, so counts and shares are approximate.", "A shell's centre is the mean energy of the middle 80% of its filled states, over all its element's atoms, and its marks are the means around their 10% and 90% points. Its count includes its share of the bonds, so a formally empty shell has one too.", "Energies are from the valence-band top, and states are counted down to −12 eV, or −17 for Tl 6s, Tl 6p, La 5d, Si 3p and S 3p. A shell may have gaps between its marks, so its centre is a mean and needn't be a level. Weight in a distant band can pull a mark far out, and the centre too.", "The shares of the highest filled and the lowest empty state are means over any states that are degenerate with them. Those within 0.3 eV can differ, since a flatter band nearby can outweigh that state.", "The rest of the states lies in shells that aren't named, such as most elements' outer s, or in no orbital, as between the atoms. Most metals' empty p shells aren't projected on, so their neighbours' counts and shares take in part of that weight.", "The d shell of La is wide enough to take in part of the neighbours' states, so its weight in the filled states can be too high.", "The f shell of La is empty in the free atom, so its count is mixed in from other states, and its weight in the filled states depends much on the projection.", "r²SCAN puts the empty f levels of La too low, so their share of the lowest empty states can be too high.", "These states are calculated without spin–orbit coupling, which would split Tl 6p.", "The remaining notes are on the crystal's structure and ground state.", "The gap in r²SCAN+rVV10 is typically 20 to 30% too narrow, by our tests."], "structure": {"cell": {"a": 6.57, "b": 6.576, "c": 8.631, "beta": 107.85}, "sites": [["Tl", "2a", 0.2287, 0, 0.4313], ["La", "2a", 0.264, 0.0128, 0.9463], ["Si", "2a", 0.2923, 0.4957, 0.191], ["S", "2a", 0.0992, 0.4958, 0.3446], ["S", "2a", 0.11, 0.4758, 0.9391], ["S", "2a", 0.4916, 0.7565, 0.2264], ["S", "2a", 0.4872, 0.7505, 0.7655]], "relaxed_in": "r²SCAN+rVV10", "starting_structure": "a guess, made by putting other elements into another crystal's structure, and relaxing or resizing it with learned potentials"}, "values": {"filled_shells": {"Tl 6s": {"electrons_per_atom": 1.9, "centre_eV": -3.48, "lower_mark_eV": -5.0, "upper_mark_eV": -0.5}, "Tl 6p": {"electrons_per_atom": 0.8, "centre_eV": null, "lower_mark_eV": null, "upper_mark_eV": -0.8}, "La 5d": {"electrons_per_atom": 1.7, "centre_eV": null, "lower_mark_eV": null, "upper_mark_eV": -0.7}, "La 4f": {"electrons_per_atom": 0.2, "centre_eV": -1.19, "lower_mark_eV": -5.0, "upper_mark_eV": -0.3}, "Si 3p": {"electrons_per_atom": 2.2, "centre_eV": null, "lower_mark_eV": null, "upper_mark_eV": -2.7}, "S 3p": {"electrons_per_atom": 4.7, "centre_eV": -1.82, "lower_mark_eV": -4.7, "upper_mark_eV": -0.4}}, "shares_within_0.3_eV_of_the_valence_band_top_percent": {"S 3p": 83, "Tl 6s": 9, "La 5d": 2, "La 4f": 2, "Tl 6p": 1, "the rest": 3}, "shares_within_0.3_eV_of_the_conduction_band_bottom_percent": {"La 5d": 43, "Tl 6p": 17, "La 4f": 11, "S 3p": 9, "Si 3p": 2, "the rest": 18}, "shares_of_the_highest_filled_state_percent": {"S 3p": 93, "La 5d": 2, "La 4f": 1, "the rest": 3}, "shares_of_the_lowest_empty_state_percent": {"La 5d": 51, "S 3p": 14, "Tl 6p": 11, "La 4f": 2, "Si 3p": 1, "the rest": 21}}, "ground_state": {"method": "r²SCAN+rVV10", "program": "our DFT code", "energy_above_hull_meV_per_atom": 0, "magnetic_order": "none"}, "notes_on_the_results": {"notes": ["Part of Tl 6p lies far down, among the s bands, which pull its lower mark down to −12.6 eV, and can pull its centre too, which comes out at −3.92 eV, so neither is given as a value.", "Part of La 5d lies far down, among the s bands, which pull its lower mark down to −11.6 eV, and can pull its centre too, which comes out at −3.04 eV, so neither is given as a value.", "Part of Si 3p lies far down, among the s bands, which pull its lower mark down to −12.0 eV, and can pull its centre too, which comes out at −6.46 eV, so neither is given as a value."]}, "run_times": {"this_property": ["Our DFT code, r²SCAN+rVV10 single point with density of states (14 atoms, 48 k-points, 567-point k-mesh for the density of states): 90 s on 16 vCPUs (Intel Xeon)."]}}